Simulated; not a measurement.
{"material": "Pm-3m MgPd(110) on F-43m SiGe(110)", "family": "metals on semiconductors and insulators", "design": {"substrate": "SiGe", "film": "MgPd", "fit": 1}, "method": "One abrupt interface between two stoichiometric slabs in vacuum, at 0 K, with the film strained to the substrate. Indices are on the axes of each space group's standard setting. Each crystal was relaxed beforehand in r²SCAN+rVV10 in VASP. The learned potential PET-MAD ranked its faces and endings, and with D3 chose the arrangement, and but for magnetic metals and some other magnets set the film's thinning and inner displacements and each slab's far face, which DFT holds as they are. r²SCAN+rVV10 in our DFT code (PAW, 480 eV, dipole correction) relaxed up to 6 Å on each side of the interface, and the same atoms of each slab alone, for up to three pairs of endings. The values are those of the pair with the highest work of separation less the cost of its two cuts, which is the potential's less what the bare slabs gain in DFT. Band edges are those of the unstrained bulk crystals in HSE06, plus any spin–orbit shift from r²SCAN in VASP, lined up by the atoms' potentials in each slab's middle, and followed to the interface along any field there.", "check_against_measurements": {"summary": "The barriers were compared with published measurements on 249 pairs, whatever face was measured and with a pair's two barriers related by its measured gap, and were 0.45 eV off for electrons and 0.53 for holes (root mean square), with the largest misses on wide gaps. Their differences between two substrates under one metal beat predicting none, though for electrons only narrowly without the gaps of over 5 eV, but those between two metals on one substrate didn't: they were 0.44 eV off against 0.38, though 70% of those measured at 0.2 eV or more had the right sign. The works were compared with those of 62 pairs, mostly from liquid drops on ceramics or glass and then raised by 28% (the median by which the solid metals' calculated surface energies exceed their liquids' measured surface tensions), and were 0.76 J/m² too high on average, most of all on nitrides, SiC and diamond, and their differences were worse than predicting none (1.04 against 0.54 J/m²). The dipole is unchecked. Where two metals' barriers were calculated to differ by 0.65 eV or more, the measured difference was typically a third of that, so a ranking of metals is the calculation's, and may not hold in real contacts. The 25 electron barriers that were calculated at 0.6 eV or less, with 1.5 eV or more for holes, were 0.5 eV too low on average. About a fifth of the library was added after this comparison: most of its magnets, ordered alloys and semimetals, every crystal of over 24 atoms, and those with Pr, Nd or a noble gas. Eleven electron barriers with those metals, seven of them Cr's, were then 0.77 eV off, or 0.43 without Cr on BN, which was 2.2 eV too low. Three more were stopped unfinished.", "properties": {"electron barrier": {"bar": "missed, with an error in a change of substrate of 0.63 eV, against a bar of 0.40 and 1.31 for predicting no change", "least_change_taken_as_resolved": "0.65 eV"}, "hole barrier": {"bar": "missed, with an error in a change of substrate of 0.80 eV, against a bar of 0.40 and 1.71 for predicting no change", "least_change_taken_as_resolved": "0.8 eV"}}, "failed": {"a barrier's change between two metals on one substrate": "an error of 0.44 eV, against a bar of 0.40 and 0.38 for predicting no change", "work of separation": "an error in a change of 1.04 J/m², against a bar of 0.45 and 0.54 for predicting no change"}}, "known_limit": "Against measurements of liquid metals on crystals with a gap, this method's works of separation did worse than predicting no change. They are those of ideal, clean faces, and can be many times the measured ones, above all on diamond, SiC and nitrides. Our DFT code often warns that a k-mesh, which is shifted off Γ, lacks the crystal's symmetry. For 107 bulk crystals with that warning, the HSE06 gaps were within 0.1 eV of VASP's. Its effect on the slabs is untested.", "warnings": ["Nothing tests how far the two crystals would react in time, or whether this interface could be grown. Other faces, endings or oxygen contents can give very different values."], "caution": "Some of these results are doubtful; see the notes after them.", "substrate": {"formula": "SiGe", "space_group": "F-43m", "lattice_lengths_A": [5.53, 5.53, 5.53], "face": "(110)", "cells_in_the_ending": 1, "outer_planes_before_relaxing": "SiGe, SiGe at 2.0 Å", "on_the_relaxed_bare_face": "each element's outermost atom lies at a depth of 0.0 Å for Ge and 0.8 Å for Si", "hse06_gap_eV": 1.01, "r2scan_rvv10_gap_without_spin_orbit_coupling_eV": 0.72, "spin_orbit_coupling_included": true, "bare_ionisation_energy_eV": 5.18, "bare_electron_affinity_eV": 4.17}, "film": {"formula": "MgPd", "space_group": "Pm-3m", "lattice_lengths_A": [3.142, 3.142, 3.142], "face": "(110)", "cells_in_the_ending": 1, "outer_planes_before_relaxing": "MgPd, MgPd at 2.2 Å", "on_the_relaxed_bare_face": "each element's outermost atom lies at a depth of 0.0 Å for Mg and 0.3 Å for Pd", "note": "The lattice lengths are the unstrained crystal's, and the bare levels the strained film's.", "bare_work_function_eV": 4.1}, "fit": "3 cells of MgPd(110) on 2 of SiGe(110), with [1-11] along [001], in 43.3 Å² and 88 atoms; the film is strained by +1.6% and +1.6% in the plane and −1.1% along its normal", "values": {"electron_barrier_eV": 0.76, "hole_barrier_eV": 0.25, "work_of_separation_J_per_m2": 2.39, "shortest_distance_across_A": 2.4, "interface_dipole_eV": -0.83}, "standard_errors": {}, "definitions": {"electron_barrier_eV": "The substrate's conduction edge less the Fermi level.", "hole_barrier_eV": "The Fermi level less the substrate's valence edge.", "work_of_separation_J_per_m2": "The energy to part the interface into two relaxed slabs, with the film still strained.", "shortest_distance_across_A": "The shortest distance between an atom of the substrate and one of the film.", "interface_dipole_eV": "How far joining raises the film's levels against the substrate's, from where a common vacuum level puts them."}, "search": ["the learned potential PET-MAD, with D3's dispersion, relaxed 32 placings, and has a work of separation of 2.47 J/m² for this one", "SiGe ends, before relaxing and in one cell of its face, in SiGe, SiGe at 2.0 Å", "MgPd ends, before relaxing and in one cell of its face, in MgPd, MgPd at 2.2 Å", "the far face of SiGe, away from the interface, is capped with hydrogen, which the count of atoms includes"], "other_endings": [], "bonding": "shortest distance across 2.40 Å (Pd–Si, the film's atom first); contacts within 1.17 times their covalent radii and 0.7 Å of both atoms' shortest: Pd–Si 4.6 per nm² at 2.40–2.50 Å, Pd–Ge 4.6 per nm² at 2.51–2.61 Å, Mg–Ge 6.9 per nm² at 2.77–3.04 Å, Mg–Si 4.6 per nm² at 2.77–2.79 Å", "structure": {"cell_A": [[0.0, 5.53, 0.0], [-7.821, 0.0, 0.0], [0.0, 0.0, 50.4]], "symbols": "Ge Si Ge Si Ge Si Ge Si Ge Si Ge Si Ge Si Ge Si Ge Si Ge Si Ge Si Ge Si H H Ge Si Ge Si Ge Si Ge Si Ge Si Ge Si Ge Si Ge Si Ge Si Ge Si Ge Si Ge Si H H Mg Pd Mg Pd Mg Pd Mg Pd Mg Pd Mg Pd Mg Pd Mg Pd Mg Pd Mg Pd Mg Pd Mg Pd Mg Pd Mg Pd Mg Pd Mg Pd Mg Pd Mg Pd", "substrate_atoms": 52, "positions_from_the_learned_potential_A": [[-1.95, 2.75, 8.53], [-7.81, 1.4, 8.52], [-3.9, 0.0, 10.45], [-1.95, 4.15, 10.45], [-1.95, 2.77, 12.41], [-3.91, 1.38, 12.41], [-3.91, 0.0, 14.36], [-1.96, 4.15, 14.36], [-1.96, 2.77, 16.32], [-3.91, 1.38, 16.32], [-3.91, 5.53, 18.27], [-1.96, 4.15, 18.27], [-1.96, 2.77, 20.23], [-3.91, 1.38, 20.23], [-3.91, 0.0, 22.18], [-1.96, 4.15, 22.18], [-1.96, 2.77, 24.14], [-3.91, 1.38, 24.14], [-3.92, 5.53, 26.09], [-1.96, 4.15, 26.09], [-1.95, 2.76, 28.04], [-3.91, 1.4, 28.04], [-3.87, 5.5, 29.92], [-1.95, 4.0, 30.08], [-1.95, 3.64, 7.28], [-7.81, 0.52, 7.31], [-5.86, 2.75, 8.53], [-3.9, 1.4, 8.52], [-7.81, 0.0, 10.45], [-5.86, 4.15, 10.45], [-5.86, 2.77, 12.41], [-7.82, 1.38, 12.41], [0.0, 0.0, 14.36], [-5.87, 4.15, 14.36], [-5.87, 2.77, 16.32], [0.0, 1.38, 16.32], [0.0, 5.53, 18.27], [-5.87, 4.15, 18.27], [-5.87, 2.77, 20.23], [0.0, 1.38, 20.23], [0.0, 0.0, 22.18], [-5.87, 4.15, 22.18], [-5.87, 2.77, 24.14], [0.0, 1.38, 24.14], [-7.82, 5.52, 26.09], [-5.87, 4.13, 26.11], [-5.88, 2.74, 28.08], [-0.02, 1.37, 28.03], [-0.04, 0.07, 30.01], [-5.88, 4.18, 30.0], [-5.86, 3.64, 7.28], [-3.9, 0.52, 7.31], [-6.21, 0.24, 43.12], [-1.0, 4.84, 42.91], [-7.51, 3.92, 40.84], [-7.51, 1.15, 40.88], [-6.21, 0.23, 38.68], [-1.0, 4.84, 38.68], [-7.5, 3.9, 36.5], [-7.51, 1.15, 36.52], [-6.2, 0.22, 34.36], [-1.0, 4.85, 34.38], [-7.57, 3.87, 32.16], [-7.47, 1.16, 32.24], [-1.0, 2.08, 43.12], [-3.6, 1.16, 42.91], [-2.3, 0.23, 40.84], [-2.3, 3.0, 40.88], [-1.0, 2.07, 38.68], [-3.6, 1.15, 38.68], [-2.31, 0.25, 36.5], [-2.3, 3.01, 36.52], [-0.99, 2.08, 34.37], [-3.62, 1.19, 34.27], [-2.23, 0.32, 32.13], [-2.31, 3.04, 32.23], [-3.6, 3.92, 43.12], [-6.21, 3.0, 42.91], [-4.91, 2.08, 40.84], [-4.91, 4.84, 40.88], [-3.6, 3.92, 38.68], [-6.21, 3.0, 38.68], [-4.91, 2.08, 36.5], [-4.9, 4.84, 36.52], [-3.61, 3.95, 34.36], [-6.18, 2.98, 34.27], [-4.89, 2.08, 31.89], [-4.93, 4.84, 32.18]], "relaxed_positions_A": [[-1.95, 2.75, 8.53], [-7.81, 1.4, 8.52], [-3.9, 0.0, 10.45], [-1.95, 4.15, 10.45], [-1.95, 2.77, 12.41], [-3.91, 1.38, 12.41], [-3.91, 0.0, 14.36], [-1.96, 4.15, 14.36], [-1.96, 2.77, 16.32], [-3.91, 1.38, 16.32], [-3.91, 5.53, 18.27], [-1.96, 4.15, 18.27], [-1.96, 2.77, 20.23], [-3.91, 1.38, 20.23], [-3.91, 0.0, 22.18], [-1.96, 4.15, 22.18], [-1.96, 2.77, 24.14], [-3.91, 1.38, 24.14], [-3.91, 5.53, 26.09], [-1.96, 4.16, 26.09], [-1.95, 2.77, 28.04], [-3.91, 1.41, 28.03], [-3.88, 5.52, 29.92], [-1.96, 4.02, 30.07], [-1.95, 3.64, 7.28], [-7.81, 0.52, 7.31], [-5.86, 2.75, 8.53], [-3.9, 1.4, 8.52], [-7.81, 0.0, 10.45], [-5.86, 4.15, 10.45], [-5.86, 2.77, 12.41], [-7.82, 1.38, 12.41], [0.0, 0.0, 14.36], [-5.87, 4.15, 14.36], [-5.87, 2.77, 16.32], [0.0, 1.38, 16.32], [0.0, 5.53, 18.27], [-5.87, 4.15, 18.27], [-5.87, 2.77, 20.23], [0.0, 1.38, 20.23], [0.0, 0.0, 22.18], [-5.87, 4.15, 22.18], [-5.87, 2.77, 24.14], [0.0, 1.38, 24.14], [-7.82, 5.52, 26.09], [-5.87, 4.14, 26.1], [-5.88, 2.74, 28.06], [-0.01, 1.37, 28.04], [-0.03, 0.07, 30.03], [-5.86, 4.19, 29.97], [-5.86, 3.64, 7.28], [-3.9, 0.52, 7.31], [-6.21, 0.24, 43.15], [-0.99, 4.85, 42.94], [-7.51, 3.92, 40.87], [-7.51, 1.16, 40.9], [-6.21, 0.23, 38.71], [-0.99, 4.84, 38.71], [-7.51, 3.91, 36.51], [-7.5, 1.15, 36.54], [-6.21, 0.22, 34.36], [-1.0, 4.85, 34.37], [-7.57, 3.85, 32.15], [-7.48, 1.16, 32.25], [-0.99, 2.08, 43.15], [-3.6, 1.16, 42.94], [-2.3, 0.24, 40.87], [-2.3, 3.0, 40.9], [-0.99, 2.08, 38.71], [-3.6, 1.16, 38.71], [-2.3, 0.25, 36.51], [-2.31, 3.01, 36.54], [-0.99, 2.08, 34.39], [-3.62, 1.17, 34.27], [-2.24, 0.32, 32.14], [-2.32, 3.02, 32.22], [-3.6, 3.93, 43.15], [-6.21, 3.0, 42.94], [-4.9, 2.08, 40.87], [-4.9, 4.84, 40.9], [-3.6, 3.92, 38.71], [-6.21, 3.0, 38.71], [-4.9, 2.08, 36.51], [-4.9, 4.84, 36.54], [-3.6, 3.93, 34.36], [-6.18, 2.98, 34.28], [-4.9, 2.07, 31.9], [-4.93, 4.82, 32.2]], "largest_force_eV_per_A": 0.018}, "notes_on_the_results": {"warnings": ["Alone, the slab of SiGe has states deep in its gap, as a face that isn't fully reconstructed does. Its bare levels, the dipole and the work may therefore be far from a real surface's, and so may the line-up where the crystals hardly bond."]}, "run_times": ["structure search with the learned potential PET-MAD and D3 (88 atoms): 241 s on 16 vCPUs (AMD EPYC).", "r²SCAN+rVV10 potentials and edges of a bulk crystal in our DFT code (2 atoms): 3 s on 16 vCPUs (AMD EPYC).", "HSE06 band edges of a bulk crystal in our DFT code (2 atoms): 4 s on 16 vCPUs (AMD EPYC).", "r²SCAN+rVV10 relaxation of a slab in our DFT code, 3 runs (36 to 88 atoms): 51 to 145 s each on 16 vCPUs (AMD EPYC, Intel Xeon).", "r²SCAN+rVV10 single point of a slab in our DFT code, 3 runs (36 to 88 atoms): 35 to 174 s each on 16 vCPUs (AMD EPYC)."]}